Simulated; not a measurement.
{"material": "perovskite PbZrO₃, stress-free", "wanted": "its energy against competing phases", "series": ["perovskite AZrO₃, stress-free: A changes", "perovskite PbMO₃, stress-free: M changes"], "method": "Plane-wave PAW DFT in VASP 6.6.1 (a patched build, r10 and r13), at 0 K and without spin, in a neutral periodic cell, Pb₄Zr₄O₁₂. It has a cutoff of 600 eV, mostly the GW potentials, a correction for Pulay stress, and 16 k-points, moved a quarter of a step off Γ. The learned potential PET-MAD searched for distortions from 34 shaken starts, and PBEsol relaxed its lowest 2 minima and went on from the lowest. Each functional relaxed the atoms and the lattice itself, and went on downhill wherever a vibration at Γ was unstable, alone or with a strain, whose stiffness was taken from the learned potential. So only distortions with this cell's period were tried. Each other phase has its own search and relaxations, in a cell and on a k-mesh of its own. The ilmenite-type, 4H hexagonal and defect-pyrochlore cells had no test of their vibrations in DFT. Since the functionals then had different forms of the ilmenite-type cell, r²SCAN+rVV10, PBEsol and the LDA each relaxed another functional's form too. That gave no minimum of this phase over 0.5 meV per formula unit below the one that each functional already had, which may be such a form itself. HSE06's energies are for the r²SCAN+rVV10 structures, as PBEsol's on a fine k-mesh plus the hybrid's change from it on a coarse one.", "definitions": "A formula unit is that of the undoped host, PbZrO₃, with its share of any added or missing atoms. Energies have no zero-point or thermal part, and no surfaces. A cell's framework is the bonds of the cations on Zr's sites, up to 1.3 times each one's mean length. The cell counts as its phase while it keeps most of the ideal framework's bonds, gains few others, and keeps roughly its shape, so it may be tilted, distorted, or rebuilt around a dopant. Coordinations are Hoppe's effective ones.", "known_errors": ["These energies have no check against measurements for such oxides.", "In four cases, finer k-meshes moved these energies by up to 1.5 meV per formula unit (6% of that difference), and HSE06's by up to 4 meV (1% of that one).", "The learned potential slightly favours polar forms. Of the first 135 cells that were searched again from another seed, two ended lower, by 1 and 4 meV per formula unit. "], "doubts": ["Some of these results are doubtful; see the notes after them."], "the ilmenite-type phase's energy over the perovskite one's, in meV per formula unit": {"r²SCAN+rVV10": 314.1, "PBEsol": 227.5, "LDA": 282.0, "HSE06": 90.5, "methods_agree_on_the_sign": "yes"}, "the 4H hexagonal phase's energy over the perovskite one's, in meV per formula unit": {"r²SCAN+rVV10": 457.8, "PBEsol": 381.7, "LDA": 460.2, "HSE06": 285.6, "methods_agree_on_the_sign": "yes"}, "the defect-pyrochlore phase's energy over the perovskite one's, in meV per formula unit": {"r²SCAN+rVV10": 661.0, "PBEsol": 594.2, "LDA": 669.0, "HSE06": 424.8, "methods_agree_on_the_sign": "yes"}, "each_phase_in_r²SCAN+rVV10": {"perovskite": {"space_group": "R3c", "a_b_c_A": [4.152, 4.152, 4.153], "volume_per_formula_unit_A3": 71.61, "mean_bond_A_and_coordination": {"Pb": [2.61, 6.4], "Zr": [2.095, 5.8]}, "framework's_bonds": {"ideal": 24, "lost": 0, "new": 0}, "largest_shift_from_an_ideal_site_A": 0.51, "HSE06_gap_eV": 4.09}, "ilmenite-type": {"space_group": "R-3", "a_b_c_A": [5.569, 5.569, 18.302], "volume_per_formula_unit_A3": 81.93, "mean_bond_A_and_coordination": {"Pb": [2.305, 3.0], "Zr": [2.102, 6.0]}, "framework's_bonds": {"ideal": 12, "lost": 0, "new": 0}, "largest_shift_from_an_ideal_site_A": 0.31, "HSE06_gap_eV": 3.96}, "4H hexagonal": {"space_group": "Cc", "a_b_c_A": [5.916, 6.101, 10.203], "volume_per_formula_unit_A3": 80.51, "mean_bond_A_and_coordination": {"Pb": [2.388, 3.6], "Zr": [2.084, 5.5]}, "framework's_bonds": {"ideal": 24, "lost": 0, "new": 0}, "largest_shift_from_an_ideal_site_A": 1.28, "HSE06_gap_eV": 4.47}, "defect-pyrochlore": {"space_group": "Ima2", "a_b_c_A": [10.934, 10.934, 11.191], "volume_per_formula_unit_A3": 83.61, "mean_bond_A_and_coordination": {"Pb": [2.291, 3.0], "Zr": [2.095, 5.8]}, "framework's_bonds": {"ideal": 24, "lost": 0, "new": 0}, "largest_shift_from_an_ideal_site_A": 2.16, "HSE06_gap_eV": 3.19}}, "notes_on_the_results": {"doubts": ["The ilmenite-type cell ends in another form in the LDA than in r²SCAN+rVV10 and PBEsol, so their values are for different structures, in which some distances differ by about 0.7 Å or more, even at one volume."]}, "run_times": ["a search with the learned potential PET-MAD, 4 runs (10 to 20 atoms): 42 to 114 s each on 16 vCPUs (AMD EPYC).", "PBEsol relaxation in VASP, 12 runs (10 to 20 atoms): 53 to 536 s each on 16 vCPUs (AMD EPYC, Intel Xeon).", "PBEsol forces on displaced atoms in VASP, 2 runs (20 atoms): 807 to 1,445 s each on 16 vCPUs (AMD EPYC, Intel Xeon).", "r²SCAN+rVV10 relaxation in VASP, 5 runs (10 to 20 atoms): 337 to 641 s each on 16 vCPUs (AMD EPYC).", "PBEsol permittivity and Born charges by perturbation theory in VASP, 2 runs (20 atoms): 1,195 to 1,447 s each on 16 vCPUs (AMD EPYC).", "r²SCAN+rVV10 forces on displaced atoms in VASP, 3 runs (20 atoms): 750 to 948 s each on 16 vCPUs (AMD EPYC).", "LDA relaxation in VASP, 5 runs (10 to 20 atoms): 105 to 342 s each on 16 vCPUs (AMD EPYC, Intel Xeon).", "LDA forces on displaced atoms in VASP (20 atoms): 964 s on 16 vCPUs (AMD EPYC).", "r²SCAN+rVV10 relaxation under constant forces in VASP, 2 runs (20 atoms): 1,205 to 1,395 s each on 16 vCPUs (AMD EPYC).", "r²SCAN+rVV10 levels on a fine mesh in VASP (20 atoms): 509 s on 16 vCPUs (AMD EPYC).", "PBEsol relaxation under constant forces in VASP, 2 runs (20 atoms): 326 to 379 s each on 16 vCPUs (AMD EPYC).", "PBEsol levels on a fine mesh in VASP, 5 runs (10 to 20 atoms): 94 to 192 s each on 16 vCPUs (AMD EPYC, Intel Xeon).", "LDA permittivity and Born charges by perturbation theory in VASP (20 atoms): 1,460 s on 16 vCPUs (AMD EPYC).", "LDA relaxation under constant forces in VASP, 2 runs (20 atoms): 201 to 337 s each on 16 vCPUs (AMD EPYC).", "LDA levels on a fine mesh in VASP (20 atoms): 188 s on 16 vCPUs (AMD EPYC).", "HSE06 single point in VASP, 4 runs (10 to 20 atoms): 238 to 1,463 s each on 32 vCPUs (AMD EPYC, Intel Xeon).", "dielectric-dependent hybrid single point in VASP (20 atoms): 444 s on 32 vCPUs (AMD EPYC)."]}